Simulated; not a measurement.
{"series": "Adsorption of the fluorocarbons on bare CoSi₂(111), ending in a Si–Co–Si trilayer", "what_changes": "the carbon frame", "about": "These values are gathered from the members' own records, and the series may have further members that aren't given here. A pair of members is compared in the methods that have both. The methods disagree on it if two put it in opposite orders, each by more than any stated margin, and it's otherwise too close to tell if one is within that margin. Signs are counted likewise. A percentage is null where the mean size is within the margin. Agreement between methods doesn't show that they're right.", "quantities": [{"quantity": "adsorption energy, in eV", "methods_and_checks": ["Plane-wave PAW DFT, with one adsorbate in a periodic slab's cell. A learned potential proposed the poses, r²SCAN+rVV10 relaxed the best, and the other functionals took its lowest structure, which they relaxed again on metals and left as it was elsewhere, so another form may be lower in them. Each value is for the lowest structure found in which the adsorbate stays whole, counted from the clean slab and the free adsorbate, and is negative for binding. A member that reacted in every start, or in effect in its lowest structure, is missing. Reactions weren't searched for and no barrier was calculated, so a member with no remark on a lower product may be only metastable too. Members can also differ in their cell, as each one's coverage shows, and unlike surfaces in their slab's thickness and in how fully they're ended."], "members": [{"member": "CF4", "note": "0.9 per nm²; no bond to the surface; its class is unchecked against measurements", "r²SCAN+rVV10": -0.18, "rev-vdW-DF2": -0.14, "vdW-DF2": -0.17}, {"member": "C4F6", "note": "0.9 per nm²; C bonded to the surface's Si at 1.99 Å; the search also met a lower product of a reaction, at -3.55 eV in r²SCAN+rVV10; its class is unchecked against measurements", "r²SCAN+rVV10": -1.73, "rev-vdW-DF2": -1.44, "vdW-DF2": -1.14}, {"member": "C4F8", "note": "0.9 per nm²; no bond to the surface; its class is unchecked against measurements", "r²SCAN+rVV10": -0.33, "rev-vdW-DF2": -0.27, "vdW-DF2": -0.31}], "agreement": {"margin": 0.05, "all methods": {"on_each_member's_sign": {"agree": 3, "disagree": 0}, "on_each_pair's_order": {"agree": 3, "disagree": 0}}, "rev-vdW-DF2 against r²SCAN+rVV10": {"on_each_member's_sign": {"agree": 3, "disagree": 0}, "on_each_pair's_order": {"agree": 3, "disagree": 0}, "mean_difference": 0.13, "mean_absolute_difference_as_percent_of_the_mean_size": 17.4, "mean_absolute_difference_in_changes_between_members_as_percent_of_their_mean_size": 16.1}, "vdW-DF2 against r²SCAN+rVV10": {"on_each_member's_sign": {"agree": 3, "disagree": 0}, "on_each_pair's_order": {"agree": 3, "disagree": 0}, "mean_difference": 0.207, "mean_absolute_difference_as_percent_of_the_mean_size": 27.7, "mean_absolute_difference_in_changes_between_members_as_percent_of_their_mean_size": 37.4}}}]}